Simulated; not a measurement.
{"series": "The ideal strength of fluorite-type PtAl2 in tension along [1 0 0], by pressure", "what_changes": "the hydrostatic pressure", "about": "These values are gathered from the members' own records, and the series may have further members that aren't given here. A pair of members is compared in the methods that have both. The methods disagree on it if two put it in opposite orders, each by more than any stated margin, and it's otherwise too close to tell if one is within that margin. Signs are counted likewise. A percentage is null where the mean size is within the margin. Agreement between methods doesn't show that they're right.", "quantities": [{"quantity": "the peak stress, in GPa", "methods_and_checks": [{"for": ["-2 GPa", "4 GPa", "8 GPa"], "about": "The ideal strength is the first peak of the true stress against the engineering strain, along a path that keeps the cell's periodicity and the symmetry that the load leaves. It is an upper bound for a crystal with no defects, and real ones usually fail far below it. Each functional followed its own path in VASP 6.6.1 (a patched build). Values of this sort haven't been checked against measurements."}, {"for": ["0 GPa"], "about": "The ideal strength is the first peak of the true stress against the engineering strain, along a path that keeps the cell's periodicity and the symmetry that the load leaves. It is an upper bound for a crystal with no defects, and real ones usually fail far below it. Each functional followed its own path in VASP 6.6.1 (a patched build). On the cases calculated so far, the main method missed its check against published measurements, most of them taken from abstracts or at second hand: the limit in tension should be at least the strength of the best whiskers, nanowires and sheets, and was 2.4 times that at the median of 31 axes. But it was over 10% below in 5, mostly fcc metals along [1 1 0], whose measurements are themselves doubtful. Over all, the order was right in 84% of the pairs whose measurements differ by over 30%."}], "members": [{"member": "-2 GPa", "note": "In r²SCAN the path becomes unstable at about 9.4% strain and 7.66 GPa, which is 21% of its highest stress, by a long elastic wave that runs along about (1, 0, 0) in x, y and z and moves the atoms along (0, 1, 0). Beyond that the crystal would leave this path. It may fail there, or turn into a less symmetric form that carries more, which wasn't followed.", "r2SCAN": 36.7, "PBEsol": 35.9, "RPBE": 30.2}, {"member": "0 GPa", "note": "In r²SCAN the path becomes unstable at about 8.9% strain and 7.39 GPa, which is 19% of its highest stress, by a long elastic wave that runs along about (1, 0, 0) in x, y and z and moves the atoms along (0, 1, 0). Beyond that the crystal would leave this path. It may fail there, or turn into a less symmetric form that carries more, which wasn't followed.", "r2SCAN": 39.0, "PBEsol": 38.2, "RPBE": 32.5}, {"member": "4 GPa", "note": "In r²SCAN the path becomes unstable at about 8.1% strain and 6.97 GPa, which is 16% of its highest stress, by a long elastic wave that runs along about (1, 0, 0) in x, y and z and moves the atoms along (0, 1, 0). Beyond that the crystal would leave this path. It may fail there, or turn into a less symmetric form that carries more, which wasn't followed.", "r2SCAN": 43.2, "PBEsol": 42.3, "RPBE": 36.7}, {"member": "8 GPa", "note": "In r²SCAN the path becomes unstable at about 7.6% strain and 6.74 GPa, which is 14% of its highest stress, by a long elastic wave that runs along about (1, 0, 0) in x, y and z and moves the atoms along (0, 1, 0). Beyond that the crystal would leave this path. It may fail there, or turn into a less symmetric form that carries more, which wasn't followed.", "r2SCAN": 47.0, "PBEsol": 46.0, "RPBE": 40.5}], "agreement": {"margin": 0.2, "all methods": {"on_each_member's_sign": {"agree": 4, "disagree": 0}, "on_each_pair's_order": {"agree": 6, "disagree": 0}}, "PBEsol against r2SCAN": {"on_each_member's_sign": {"agree": 4, "disagree": 0}, "on_each_pair's_order": {"agree": 6, "disagree": 0}, "mean_difference": -0.875, "mean_absolute_difference_as_percent_of_the_mean_size": 2.1, "mean_absolute_difference_in_changes_between_members_as_percent_of_their_mean_size": 2.0}, "RPBE against r2SCAN": {"on_each_member's_sign": {"agree": 4, "disagree": 0}, "on_each_pair's_order": {"agree": 6, "disagree": 0}, "mean_difference": -6.5, "mean_absolute_difference_as_percent_of_the_mean_size": 15.7, "mean_absolute_difference_in_changes_between_members_as_percent_of_their_mean_size": 0.0}}}, {"quantity": "the strain at the peak, in per cent", "methods_and_checks": [{"for": ["-2 GPa", "4 GPa", "8 GPa"], "about": "The ideal strength is the first peak of the true stress against the engineering strain, along a path that keeps the cell's periodicity and the symmetry that the load leaves. It is an upper bound for a crystal with no defects, and real ones usually fail far below it. Each functional followed its own path in VASP 6.6.1 (a patched build). Values of this sort haven't been checked against measurements."}, {"for": ["0 GPa"], "about": "The ideal strength is the first peak of the true stress against the engineering strain, along a path that keeps the cell's periodicity and the symmetry that the load leaves. It is an upper bound for a crystal with no defects, and real ones usually fail far below it. Each functional followed its own path in VASP 6.6.1 (a patched build). On the cases calculated so far, the main method missed its check against published measurements, most of them taken from abstracts or at second hand: the limit in tension should be at least the strength of the best whiskers, nanowires and sheets, and was 2.4 times that at the median of 31 axes. But it was over 10% below in 5, mostly fcc metals along [1 1 0], whose measurements are themselves doubtful. Over all, the order was right in 84% of the pairs whose measurements differ by over 30%."}], "members": [{"member": "-2 GPa", "note": "In r²SCAN the path becomes unstable at about 9.4% strain and 7.66 GPa, which is 21% of its highest stress, by a long elastic wave that runs along about (1, 0, 0) in x, y and z and moves the atoms along (0, 1, 0). Beyond that the crystal would leave this path. It may fail there, or turn into a less symmetric form that carries more, which wasn't followed.", "r2SCAN": 52.5, "PBEsol": 52.5, "RPBE": 52.5}, {"member": "0 GPa", "note": "In r²SCAN the path becomes unstable at about 8.9% strain and 7.39 GPa, which is 19% of its highest stress, by a long elastic wave that runs along about (1, 0, 0) in x, y and z and moves the atoms along (0, 1, 0). Beyond that the crystal would leave this path. It may fail there, or turn into a less symmetric form that carries more, which wasn't followed.", "r2SCAN": 55.0, "PBEsol": 55.0, "RPBE": 52.5}, {"member": "4 GPa", "note": "In r²SCAN the path becomes unstable at about 8.1% strain and 6.97 GPa, which is 16% of its highest stress, by a long elastic wave that runs along about (1, 0, 0) in x, y and z and moves the atoms along (0, 1, 0). Beyond that the crystal would leave this path. It may fail there, or turn into a less symmetric form that carries more, which wasn't followed.", "r2SCAN": 55.0, "PBEsol": 55.0, "RPBE": 55.0}, {"member": "8 GPa", "note": "In r²SCAN the path becomes unstable at about 7.6% strain and 6.74 GPa, which is 14% of its highest stress, by a long elastic wave that runs along about (1, 0, 0) in x, y and z and moves the atoms along (0, 1, 0). Beyond that the crystal would leave this path. It may fail there, or turn into a less symmetric form that carries more, which wasn't followed.", "r2SCAN": 57.5, "PBEsol": 55.0, "RPBE": 55.0}], "agreement": {"margin": 2.0, "all methods": {"on_each_member's_sign": {"agree": 4, "disagree": 0}, "on_each_pair's_order": {"agree": 2, "disagree": 0, "too_close_to_tell": 4}}, "PBEsol against r2SCAN": {"on_each_member's_sign": {"agree": 4, "disagree": 0}, "on_each_pair's_order": {"agree": 3, "disagree": 0, "too_close_to_tell": 3}, "mean_difference": -0.625, "mean_absolute_difference_as_percent_of_the_mean_size": 1.1, "mean_absolute_difference_in_changes_between_members_as_percent_of_their_mean_size": 50.0}, "RPBE against r2SCAN": {"on_each_member's_sign": {"agree": 4, "disagree": 0}, "on_each_pair's_order": {"agree": 3, "disagree": 0, "too_close_to_tell": 3}, "mean_difference": -1.25, "mean_absolute_difference_as_percent_of_the_mean_size": 2.3, "mean_absolute_difference_in_changes_between_members_as_percent_of_their_mean_size": 66.7}}}]}